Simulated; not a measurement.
{"formula": "Sr2Pt2Al", "space_group": "Fdd2", "property": "Bader charges", "method": {"name": "r²SCAN, with Bader's analysis of the density", "program": "our DFT code", "known_error": "In our tests on over 100 crystals, our DFT code's and VASP's mean charges of an element differed by 0.01 e in the median, and by about 0.3 e at most, in perchlorates, where our DFT code's match a calculation with all the electrons."}, "notes": ["A Bader charge is not an oxidation state: in a salt it's usually smaller, and in an alloy it also counts how the atoms share the space.", "Our own script averages the atoms' charges, and gives any maximum of the density on a bond between two like atoms of a non-metal or metalloid to those atoms.", "Electrons between the atoms, as in an electride, count as an atom's unless the density has a maximum there.", "The values leave out spin–orbit coupling."], "caution": "The crystal's structure or ground state is in some doubt; see the notes after the results.", "structure": {"cell": {"a": 10.242, "b": 15.69, "c": 5.997}, "sites": [["Sr", "16b", 0.082, 0.2006, 0], ["Pt", "16b", 0.0906, 0.1281, 0.494], ["Al", "8a", 0, 0, 0.286]], "relaxed_in": "r²SCAN", "starting_structure": "a guess, made by putting other elements into another crystal's structure, and relaxing or resizing it with learned potentials"}, "values": {"mean_charges_e": {"Sr": 1.34, "Pt": -1.99, "Al": 1.31}, "mean_basin_volumes_Å3": {"Sr": 19.6, "Pt": 33.5, "Al": 14.3}}, "ground_state": {"method": "r²SCAN", "program": "our DFT code", "energy_above_hull_meV_per_atom": 15, "magnetic_order": "none"}, "notes_on_the_results": {"notes": ["The remaining notes are on the crystal's structure and ground state.", "The crystal lies 15 meV per atom above another structure of this formula, one built by analogy with a form of Sr₂Pt₂In, in space group C2/c."]}, "run_times": {"this_property": ["Our DFT code, r²SCAN single point with Bader charges (10 atoms, 448 k-points): 16 s on 16 vCPUs (AMD EPYC)."]}}